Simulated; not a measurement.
{"material": "R-3c Ga₂O₃(01-12) on Pnma LaGaO₃(110)", "family": "junctions of semiconductors and insulators", "design": {"substrate": "LaGaO3", "film": "Ga2O3 R-3c", "fit": 1}, "method": "One abrupt interface between two stoichiometric slabs in vacuum, at 0 K, with the film strained to the substrate. Indices are on the axes of each space group's standard setting. Each crystal was relaxed beforehand in r²SCAN+rVV10 in VASP. The learned potential PET-MAD ranked its faces and endings, and with D3 chose the arrangement, and but for magnetic metals and some other magnets set the film's thinning and inner displacements and each slab's far face, which DFT holds as they are. r²SCAN+rVV10 in our DFT code (PAW, 480 eV, dipole correction) relaxed up to 6 Å on each side of the interface, and the same atoms of each slab alone, for up to three pairs of endings. The values are those of the pair with the highest work of separation less the cost of its two cuts, which is the potential's less what the bare slabs gain in DFT. Band edges are those of the unstrained bulk crystals in HSE06, plus any spin–orbit shift from r²SCAN in VASP, lined up by the atoms' potentials in each slab's middle, and followed to the interface along any field there.", "check_against_measurements": {"summary": "The valence offsets were compared with published measurements on 103 pairs, whatever face was measured, and the conduction offsets on 40, many of them derived from measured gaps. They were 0.91 and 0.93 eV off (root mean square). Half of the valence offsets were within 0.38 eV, but 19 missed by over 1 eV, and the worst by 3.9 eV. Sorted afterwards, those with a face that is said to be made neutral by a partly filled plane, or with a warning of a field, did no better than predicting no change, and those with a gap of over 6 eV were about 1.2 eV off. The work and the dipole are unchecked. About a fifth of the library was added after this comparison: most of its magnets, ordered alloys and semimetals, every crystal of over 24 atoms, and those with Pr, Nd or a noble gas.", "properties": {"valence offset": {"bar": "missed, with a mean error in a change of 0.92 eV, against a bar of 0.35 and 1.76 for predicting no change", "least_change_taken_as_resolved": "0.95 eV"}, "conduction offset": {"bar": "missed, with a mean error in a change of 0.70 eV, against a bar of 0.35 and 1.42 for predicting no change", "least_change_taken_as_resolved": "0.95 eV"}}}, "known_limit": "Our DFT code often warns that a k-mesh, which is shifted off Γ, lacks the crystal's symmetry. For 107 bulk crystals with that warning, the HSE06 gaps were within 0.1 eV of VASP's. Its effect on the slabs is untested.", "warnings": ["Nothing tests how far the two crystals would react in time, or whether this interface could be grown. Other faces, endings or oxygen contents can give very different values."], "caution": "Some of these results are doubtful; see the notes after them.", "substrate": {"formula": "LaGaO3", "space_group": "Pnma", "lattice_lengths_A": [5.491, 7.771, 5.51], "face": "(110)", "cells_in_the_ending": 1, "outer_planes_before_relaxing": "LaO₂, O at 0.3 Å, Ga₂ at 1.2 Å, LaO₃ at 2.2 Å (the cut goes through a plane of La₂O₅, and leaves it partly filled, with LaO₂)", "on_the_relaxed_bare_face": "each element's outermost atom lies at a depth of 0.0 Å for O, 0.0 Å for La and 1.0 Å for Ga", "hse06_gap_eV": 5.5, "r2scan_rvv10_gap_without_spin_orbit_coupling_eV": 4.46, "spin_orbit_coupling_included": true, "bare_ionisation_energy_eV": 7.04, "bare_electron_affinity_eV": 1.53}, "film": {"formula": "Ga2O3", "space_group": "R-3c", "lattice_lengths_A": [4.985, 4.985, 13.421], "face": "(01-12)", "cells_in_the_ending": 1, "outer_planes_before_relaxing": "O₂, Ga₂ at 0.3 Å, O₂ at 1.1 Å, Ga₂ at 1.9 Å", "on_the_relaxed_bare_face": "each element's outermost atom lies at a depth of 0.0 Å for O and 0.4 Å for Ga", "note": "The lattice lengths are the unstrained crystal's, and the bare levels the strained film's.", "hse06_gap_eV": 4.63, "r2scan_rvv10_gap_without_spin_orbit_coupling_eV": 3.53, "spin_orbit_coupling_included": true, "bare_ionisation_energy_eV": 8.12, "bare_electron_affinity_eV": 3.48}, "fit": "2 cells of Ga₂O₃(01-12) on 1 of LaGaO₃(110), with [01-1-1] along [001], in 52.4 Å² and 190 atoms; the film is strained by +3.6% and −4.6% in the plane and +1.1% along its normal", "values": {"valence_offset_eV": -0.21, "conduction_offset_eV": -1.08, "work_of_separation_J_per_m2": 1.84, "shortest_distance_across_A": 1.89, "interface_dipole_eV": 0.87, "alignment": "staggered (type II), with the lower conduction edge in Ga₂O₃ and the higher valence edge in LaGaO₃"}, "standard_errors": {"work_of_separation_J_per_m2": 0.03, "valence_offset_eV": 0.04, "conduction_offset_eV": 0.04, "interface_dipole_eV": 0.06, "shortest_distance_across_A": 0.01}, "definitions": {"valence_offset_eV": "The film's valence edge less the substrate's.", "conduction_offset_eV": "The film's conduction edge less the substrate's.", "work_of_separation_J_per_m2": "The energy to part the interface into two relaxed slabs, with the film still strained.", "shortest_distance_across_A": "The shortest distance between an atom of the substrate and one of the film.", "interface_dipole_eV": "How far joining raises the film's levels against the substrate's, from where a common vacuum level puts them.", "standard_errors": "Rough allowances for tied endings, a field in a slab, charge in r²SCAN's bands or a semimetal's gap on the k-mesh. They aren't statistical, and leave out the method's own error."}, "search": ["the learned potential PET-MAD, with D3's dispersion, relaxed 48 placings of 3 pairs of endings, and has a work of separation of 1.87 J/m² for this one", "LaGaO₃ ends, before relaxing and in one cell of its face, in LaO₂, O at 0.3 Å, Ga₂ at 1.2 Å, LaO₃ at 2.2 Å (the cut goes through a plane of La₂O₅, and leaves it partly filled, with LaO₂)", "Ga₂O₃ ends, before relaxing and in one cell of its face, in O₂, Ga₂ at 0.3 Å, O₂ at 1.1 Å, Ga₂ at 1.9 Å"], "other_endings": ["in the same DFT with LaGaO₃ ending in LaO, O₂ at 0.3 Å, Ga₂ at 1.4 Å, LaO₃ at 2.4 Å (the cut goes through a plane of LaO₃, and leaves it partly filled, with LaO), which ranks 0.01 J/m² behind: valence offset −0.30 eV, conduction offset −1.17 eV, dipole +0.75 eV and work of separation 1.90 J/m², with a bare ionisation energy of 7.07 eV for LaGaO₃ and Ga–O nearest across (its joined cell's furthest atom, of O, moved 0.77 Å)", "in the same DFT with LaGaO₃ ending in LaO₂, O at 0.4 Å, Ga₂ at 1.2 Å, LaO₃ at 2.2 Å (the cut goes through a plane of La₂O₅, and leaves it partly filled, with LaO₂), which ranks 0.28 J/m² behind: valence offset +0.06 eV, conduction offset −0.80 eV, dipole +1.22 eV and work of separation 1.60 J/m², with a bare ionisation energy of 6.97 eV for LaGaO₃ and Ga–O nearest across (its joined cell's furthest atom, of O, moved 1.83 Å; less sure, for a rearranged joined cell and the start of a reaction or of mixing)", "another pair of endings ties with the first, in this ranking or in the potential's alone, so its values could have come first"], "bonding": "shortest distance across 1.89 Å (Ga–O, the film's atom first); contacts within 1.17 times their covalent radii and 0.7 Å of both atoms' shortest: Ga–O 5.7 per nm² at 1.89–1.94 Å, O–Ga 1.9 per nm² at 1.95 Å, O–La 5.7 per nm² at 2.44–2.81 Å", "structure": {"cell_A": [[5.51, 0.0, 0.0], [0.0, 9.515, 0.0], [0.0, 0.0, 51.84]], "symbols": "O O La O Ga Ga O La O O O O La O Ga Ga O La O O O O La O Ga Ga O La O O O O La O Ga Ga O La O O O O La O Ga Ga O La O O O O La O Ga Ga O La O O O O La O Ga Ga O La O O O O La O Ga Ga O La O O O O La O Ga Ga O La O O O O Ga Ga O O Ga Ga O O O O Ga Ga O O Ga Ga O O O O Ga Ga O O Ga Ga O O O O Ga Ga O O Ga Ga O O O O Ga Ga O O Ga Ga O O O O Ga Ga O O Ga Ga O O O O Ga Ga O O Ga Ga O O O O Ga Ga O O Ga Ga O O O O Ga Ga O O Ga Ga O O O O Ga Ga O O Ga Ga O O", "substrate_atoms": 90, "positions_from_the_learned_potential_A": [[1.87, 9.0, 7.0], [5.1, 1.42, 6.79], [2.83, 1.56, 6.89], [1.74, 3.72, 6.91], [2.76, 4.68, 8.04], [0.24, 0.06, 7.85], [4.14, 5.79, 8.46], [2.73, 7.88, 8.9], [1.26, 1.2, 9.02], [3.32, 3.13, 8.98], [0.29, 8.03, 9.02], [3.96, 0.41, 9.0], [0.16, 3.27, 8.92], [1.48, 5.42, 9.22], [5.45, 6.35, 9.97], [2.82, 1.59, 10.12], [4.01, 7.24, 10.93], [5.48, 9.44, 11.09], [1.57, 2.73, 11.17], [5.13, 4.72, 11.07], [2.39, 0.01, 11.23], [4.3, 2.03, 11.29], [2.72, 4.86, 11.34], [1.24, 6.99, 11.43], [2.76, 7.94, 12.3], [0.0, 3.18, 12.3], [4.28, 8.88, 13.14], [2.78, 1.53, 13.32], [1.23, 4.29, 13.38], [3.14, 6.33, 13.38], [0.38, 1.63, 13.46], [3.99, 3.66, 13.47], [0.03, 6.42, 13.52], [1.52, 8.58, 13.71], [0.0, 0.01, 14.54], [2.76, 4.77, 14.54], [3.99, 0.95, 15.38], [5.48, 3.11, 15.56], [1.52, 5.88, 15.62], [5.13, 7.91, 15.62], [2.37, 3.21, 15.7], [4.28, 5.24, 15.71], [2.73, 8.01, 15.76], [1.23, 0.65, 15.95], [2.76, 1.59, 16.79], [0.0, 6.35, 16.79], [4.28, 2.54, 17.62], [2.78, 4.69, 17.81], [1.23, 7.46, 17.86], [3.14, 9.49, 17.87], [0.38, 4.79, 17.95], [3.99, 6.82, 17.95], [0.03, 0.08, 18.01], [1.52, 2.24, 18.19], [0.0, 3.18, 19.03], [2.76, 7.94, 19.03], [3.99, 4.12, 19.86], [5.48, 6.28, 20.05], [1.52, 9.05, 20.1], [5.13, 1.56, 20.11], [2.37, 6.38, 20.19], [4.28, 8.41, 20.19], [2.73, 1.66, 20.25], [1.23, 3.82, 20.43], [2.75, 4.78, 21.25], [5.49, 9.51, 21.29], [4.22, 5.72, 22.17], [2.76, 7.86, 22.35], [1.21, 1.13, 22.34], [3.1, 3.17, 22.33], [0.34, 7.97, 22.47], [3.93, 0.47, 22.39], [0.03, 3.25, 22.45], [1.48, 5.44, 22.57], [0.05, 6.35, 23.59], [2.73, 1.58, 23.47], [4.03, 7.23, 24.48], [5.42, 9.36, 24.66], [1.63, 2.83, 24.63], [5.26, 4.64, 24.44], [2.3, 9.51, 24.62], [4.32, 2.04, 24.53], [2.86, 4.9, 24.55], [1.41, 6.93, 24.84], [2.69, 7.92, 25.79], [5.47, 3.12, 25.64], [3.97, 9.05, 26.62], [2.87, 1.66, 26.59], [0.46, 1.47, 26.56], [3.98, 3.95, 26.58], [4.62, 2.29, 45.05], [1.86, 3.21, 45.05], [0.07, 3.81, 44.64], [2.82, 6.46, 44.64], [1.18, 5.39, 44.05], [3.93, 4.87, 44.05], [5.16, 6.27, 43.22], [2.4, 3.99, 43.22], [0.45, 3.19, 42.8], [3.21, 2.31, 42.8], [2.24, 4.68, 41.43], [5.0, 5.58, 41.43], [3.07, 6.34, 41.06], [0.32, 3.93, 41.06], [4.27, 3.02, 40.29], [1.51, 2.48, 40.29], [2.72, 3.93, 39.52], [5.47, 6.34, 39.52], [3.54, 5.59, 39.18], [0.79, 4.67, 39.18], [5.33, 2.29, 37.74], [2.58, 3.21, 37.74], [0.65, 3.96, 37.4], [3.4, 6.3, 37.4], [1.85, 5.4, 36.62], [4.61, 4.86, 36.62], [0.3, 6.31, 35.84], [3.05, 3.96, 35.84], [1.12, 3.21, 35.5], [3.88, 2.29, 35.5], [2.92, 4.67, 34.06], [0.16, 5.59, 34.07], [3.74, 6.33, 33.73], [0.98, 3.92, 33.73], [4.92, 3.01, 32.96], [2.17, 2.48, 32.98], [3.38, 3.94, 32.2], [0.64, 6.32, 32.16], [4.23, 5.6, 31.8], [1.45, 4.67, 31.83], [0.49, 2.24, 30.44], [3.18, 3.22, 30.49], [1.35, 3.88, 30.04], [4.09, 6.27, 30.01], [2.55, 5.36, 29.18], [5.34, 4.8, 29.26], [0.96, 6.39, 28.55], [3.74, 4.01, 28.46], [1.74, 3.12, 28.21], [4.31, 2.22, 28.45], [4.62, 7.05, 45.05], [1.86, 7.97, 45.05], [0.07, 8.57, 44.64], [2.82, 1.7, 44.64], [1.18, 0.63, 44.05], [3.93, 0.12, 44.05], [5.16, 1.51, 43.22], [2.4, 8.75, 43.22], [0.45, 7.95, 42.8], [3.21, 7.07, 42.8], [2.24, 9.44, 41.43], [5.0, 0.83, 41.43], [3.07, 1.58, 41.06], [0.32, 8.68, 41.06], [4.27, 7.77, 40.29], [1.51, 7.24, 40.29], [2.72, 8.69, 39.52], [5.47, 1.58, 39.52], [3.54, 0.84, 39.18], [0.79, 9.43, 39.18], [5.33, 7.05, 37.74], [2.58, 7.97, 37.74], [0.65, 8.71, 37.4], [3.4, 1.54, 37.4], [1.85, 0.64, 36.62], [4.61, 0.11, 36.62], [0.3, 1.55, 35.84], [3.05, 8.72, 35.84], [1.12, 7.97, 35.5], [3.88, 7.05, 35.5], [2.92, 9.43, 34.06], [0.16, 0.84, 34.07], [3.74, 1.58, 33.73], [0.98, 8.68, 33.73], [4.96, 7.77, 32.92], [2.2, 7.24, 32.94], [3.39, 8.64, 32.17], [0.62, 1.6, 32.19], [4.18, 0.79, 31.82], [1.47, 9.45, 31.85], [0.62, 7.08, 30.38], [3.24, 7.94, 30.36], [1.3, 8.8, 30.12], [3.84, 1.5, 30.12], [2.46, 0.47, 29.09], [5.3, 0.01, 29.21], [0.58, 1.63, 28.51], [3.8, 8.52, 28.43], [2.02, 7.61, 27.57], [4.67, 6.9, 28.24]], "relaxed_positions_A": [[1.87, 9.0, 7.0], [5.1, 1.42, 6.79], [2.83, 1.56, 6.89], [1.74, 3.72, 6.91], [2.76, 4.68, 8.04], [0.24, 0.06, 7.85], [4.14, 5.79, 8.46], [2.73, 7.88, 8.9], [1.26, 1.2, 9.02], [3.32, 3.13, 8.98], [0.29, 8.03, 9.02], [3.96, 0.41, 9.0], [0.16, 3.27, 8.92], [1.48, 5.42, 9.22], [5.45, 6.35, 9.97], [2.82, 1.59, 10.12], [4.01, 7.24, 10.93], [5.48, 9.44, 11.09], [1.57, 2.73, 11.17], [5.13, 4.72, 11.07], [2.39, 0.01, 11.23], [4.3, 2.03, 11.29], [2.72, 4.86, 11.34], [1.24, 6.99, 11.43], [2.76, 7.94, 12.3], [0.0, 3.18, 12.3], [4.28, 8.88, 13.14], [2.78, 1.53, 13.32], [1.23, 4.29, 13.38], [3.14, 6.33, 13.38], [0.38, 1.63, 13.46], [3.99, 3.66, 13.47], [0.03, 6.42, 13.52], [1.52, 8.58, 13.71], [0.0, 0.01, 14.54], [2.76, 4.77, 14.54], [3.99, 0.95, 15.38], [5.48, 3.11, 15.56], [1.52, 5.88, 15.62], [5.13, 7.91, 15.62], [2.37, 3.21, 15.7], [4.28, 5.24, 15.71], [2.73, 8.01, 15.76], [1.23, 0.65, 15.95], [2.76, 1.59, 16.79], [0.0, 6.35, 16.79], [4.28, 2.54, 17.62], [2.78, 4.69, 17.81], [1.23, 7.46, 17.86], [3.14, 9.49, 17.87], [0.38, 4.79, 17.95], [3.99, 6.82, 17.95], [0.03, 0.08, 18.01], [1.52, 2.24, 18.19], [0.0, 3.18, 19.03], [2.76, 7.94, 19.03], [3.99, 4.12, 19.86], [5.48, 6.28, 20.05], [1.52, 9.05, 20.1], [5.13, 1.56, 20.11], [2.37, 6.38, 20.19], [4.28, 8.41, 20.19], [2.73, 1.66, 20.25], [1.23, 3.82, 20.43], [2.75, 4.78, 21.24], [5.49, 9.51, 21.29], [4.21, 5.72, 22.18], [2.76, 7.86, 22.33], [1.2, 1.13, 22.36], [3.1, 3.17, 22.34], [0.34, 7.97, 22.47], [3.94, 0.46, 22.41], [0.03, 3.25, 22.44], [1.48, 5.44, 22.57], [0.05, 6.34, 23.59], [2.73, 1.58, 23.47], [4.04, 7.24, 24.49], [5.43, 9.36, 24.64], [1.63, 2.83, 24.64], [5.27, 4.64, 24.45], [2.3, 9.51, 24.63], [4.31, 2.03, 24.54], [2.86, 4.9, 24.54], [1.42, 6.92, 24.86], [2.69, 7.92, 25.79], [5.47, 3.12, 25.64], [3.96, 9.06, 26.63], [2.86, 1.66, 26.59], [0.46, 1.47, 26.58], [3.98, 3.94, 26.58], [4.61, 2.3, 45.06], [1.86, 3.21, 45.06], [0.06, 3.81, 44.64], [2.82, 6.46, 44.64], [1.17, 5.39, 44.06], [3.93, 4.88, 44.06], [5.15, 6.28, 43.23], [2.4, 3.99, 43.23], [0.45, 3.2, 42.81], [3.2, 2.32, 42.81], [2.24, 4.68, 41.44], [4.99, 5.59, 41.44], [3.07, 6.34, 41.07], [0.31, 3.93, 41.07], [4.27, 3.02, 40.3], [1.51, 2.49, 40.3], [2.71, 3.93, 39.52], [5.47, 6.34, 39.52], [3.54, 5.6, 39.18], [0.79, 4.67, 39.18], [5.33, 2.29, 37.74], [2.58, 3.22, 37.74], [0.65, 3.96, 37.4], [3.4, 6.31, 37.4], [1.85, 5.4, 36.63], [4.6, 4.87, 36.63], [0.29, 6.31, 35.85], [3.05, 3.96, 35.85], [1.12, 3.22, 35.51], [3.88, 2.29, 35.51], [2.91, 4.67, 34.07], [0.16, 5.6, 34.07], [3.74, 6.34, 33.73], [0.98, 3.93, 33.73], [4.92, 3.02, 32.97], [2.17, 2.48, 33.0], [3.37, 3.95, 32.21], [0.64, 6.33, 32.16], [4.23, 5.61, 31.81], [1.44, 4.67, 31.84], [0.48, 2.24, 30.45], [3.17, 3.21, 30.51], [1.35, 3.88, 30.04], [4.08, 6.27, 30.02], [2.54, 5.36, 29.19], [5.33, 4.81, 29.28], [0.95, 6.4, 28.56], [3.74, 4.01, 28.46], [1.73, 3.13, 28.22], [4.31, 2.23, 28.47], [4.61, 7.06, 45.06], [1.86, 7.97, 45.06], [0.06, 8.57, 44.64], [2.82, 1.7, 44.64], [1.17, 0.63, 44.06], [3.93, 0.12, 44.06], [5.15, 1.52, 43.23], [2.4, 8.75, 43.23], [0.45, 7.95, 42.81], [3.2, 7.07, 42.81], [2.24, 9.44, 41.44], [4.99, 0.83, 41.44], [3.07, 1.58, 41.07], [0.31, 8.69, 41.07], [4.27, 7.78, 40.3], [1.51, 7.25, 40.3], [2.71, 8.69, 39.52], [5.47, 1.58, 39.52], [3.54, 0.84, 39.18], [0.79, 9.43, 39.18], [5.33, 7.05, 37.74], [2.58, 7.98, 37.74], [0.65, 8.72, 37.4], [3.4, 1.55, 37.4], [1.85, 0.64, 36.63], [4.6, 0.11, 36.63], [0.29, 1.55, 35.85], [3.05, 8.72, 35.85], [1.12, 7.98, 35.51], [3.88, 7.05, 35.51], [2.91, 9.43, 34.07], [0.16, 0.84, 34.07], [3.74, 1.58, 33.73], [0.98, 8.68, 33.73], [4.95, 7.77, 32.94], [2.19, 7.24, 32.96], [3.39, 8.64, 32.17], [0.62, 1.61, 32.2], [4.17, 0.8, 31.83], [1.47, 9.45, 31.86], [0.62, 7.08, 30.39], [3.23, 7.94, 30.37], [1.29, 8.81, 30.13], [3.83, 1.5, 30.13], [2.45, 0.48, 29.1], [5.28, 0.02, 29.23], [0.57, 1.63, 28.51], [3.79, 8.53, 28.44], [2.02, 7.61, 27.59], [4.66, 6.91, 28.25]], "largest_force_eV_per_A": 0.045}, "notes_on_the_results": {"warnings": ["LaGaO₃'s bare levels, and so the dipole, are those of its partly filled plane, and may be far from a real surface's. So may the line-up, where the crystals hardly bond."]}, "run_times": ["structure search with the learned potential PET-MAD and D3 (190 atoms): 566 s on 16 vCPUs (Intel Xeon).", "r²SCAN+rVV10 potentials and edges of a bulk crystal in our DFT code, 2 runs (10 to 20 atoms): 5 to 6 s each on 16 vCPUs (AMD EPYC).", "HSE06 band edges of a bulk crystal in our DFT code (20 atoms): 12 s on 60 vCPUs (AMD EPYC).", "HSE06 band edges of a bulk crystal in our DFT code (10 atoms): 7 s on 16 vCPUs (AMD EPYC).", "r²SCAN+rVV10 relaxation of a slab in our DFT code, 7 runs (90 to 190 atoms): 71 to 870 s each on 16 vCPUs (AMD EPYC).", "r²SCAN+rVV10 single point of a slab in our DFT code, 7 runs (90 to 190 atoms): 32 to 143 s each on 16 vCPUs (AMD EPYC)."]}